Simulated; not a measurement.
{"formula": "BiAuF6", "space_group": "P4_12_12", "property": "effective masses", "method": {"name": "r²SCAN without spin–orbit coupling or phonons, as the bare bands' conductivity masses, averaged over each edge's carriers at 300 K", "program": "The DFT code and BoltzTraP2 26.3.1"}, "notes": ["A carrier's mass is the harmonic mean over directions.", "The distance to the next band is the least at one k-point, among the states within 0.1 eV of the edge.", "A density-of-states mass gives the effective density of states at 300 K, and can lie under the conductivity mass where a band isn't parabolic.", "The remaining notes are on the crystal's structure and ground state.", "In our tests on compounds of Rh, Ir, Pd, Pt or Au with oxygen or a halogen, the gap in r²SCAN was typically 30 to 50% narrower than HSE06's, which may itself be too wide."], "caution": "Some of these results are doubtful; see the notes after them.", "values": {"electron_mass_mₑ": 31, "electron_masses_by_direction_mₑ": {"in the ab plane": 27, "along c": 41}, "electron_density_of_states_mass_mₑ": 17, "effective_density_of_conduction_states_at_300_K_per_cm3": 1.7e+21, "conduction_bottom_at": "M", "distance_to_the_next_conduction_band_eV": 0.0, "hole_mass_mₑ": 0.87, "hole_masses_by_direction_mₑ": {"in the ab plane": 0.62, "along c": 4.5}, "hole_density_of_states_mass_mₑ": 1.1, "effective_density_of_valence_states_at_300_K_per_cm3": 2.9e+19, "valence_top_at": "Γ", "distance_to_the_next_valence_band_eV": 0.0}, "structure": {"cell": {"a": 5.905, "c": 29.665}, "sites": [["Bi", "8b", 0.1043, 0.3874, 0.2705], ["Au", "8b", 0.0126, 0.7488, 0.6389], ["F", "4a", 0.1063, 0.1063, 0], ["F", "4a", 0.7248, 0.7248, 0], ["F", "8b", 0.0504, 0.5093, 0.1007], ["F", "8b", 0.0736, 0.0163, 0.6744], ["F", "8b", 0.0967, 0.8806, 0.9142], ["F", "8b", 0.0965, 0.2967, 0.7558], ["F", "8b", 0.0977, 0.4193, 0.1909]], "relaxed_in": "r²SCAN", "starting_structure": "a guess, made by putting other elements into another crystal's structure, and relaxing or resizing it with learned potentials"}, "ground_state": {"method": "r²SCAN", "program": "dft", "energy_above_hull_meV_per_atom": 0, "magnetic_order": "none"}, "notes_on_the_results": {"notes": ["Two bands meet at the conduction bottom, to within 5 meV.", "The remaining notes are on the crystal's structure and ground state.", "The crystal's relaxation moved far from the starting structure."], "on_the_method": {"known_error": "We have no test on bands as narrow as its electrons', whose masses depend strongly on the functional, and whose real carriers often hop as small polarons, while in our tests the holes' masses of nine semiconductors were 13% off HSE06's."}}, "run_times": {"this_property": ["r²SCAN single point with band energies, 7 runs (64 atoms, 16 k-points): from 40 s (bands at 12 k-points) to 9.7 min (bands at 160 k-points) on 16 vCPUs (Intel Xeon), summing to 34 min.", "BoltzTraP2, band interpolation and Boltzmann transport (64 atoms, 12 bands, 72 irreducible k-points): 2 s on 4 vCPUs (AMD EPYC).", "Together these used 9.2 vCPU-hours."]}}